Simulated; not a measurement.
{"series": "Adsorption of compounds of Ta on 4H-SiC(0001), with one H on each top Si atom", "what_changes": "the ligands", "about": "These values are gathered from the members' own records, and the series may have further members that aren't given here. A pair of members is compared in the methods that have both. The methods disagree on it if two put it in opposite orders, each by more than any stated margin, and it's otherwise too close to tell if one is within that margin. Signs are counted likewise. A percentage is null where the mean size is within the margin. Agreement between methods doesn't show that they're right.", "quantities": [{"quantity": "adsorption energy, in eV", "methods_and_checks": ["Plane-wave PAW DFT, with one adsorbate in a periodic slab's cell. A learned potential proposed the poses, r²SCAN+rVV10 relaxed the best, and the other functionals took its lowest structure, which they relaxed again on metals and left as it was elsewhere, so another form may be lower in them. Each value is for the lowest structure found in which the adsorbate stays whole, counted from the clean slab and the free adsorbate, and is negative for binding. A member that reacted in every start, or in effect in its lowest structure, is missing. Reactions weren't searched for and no barrier was calculated, so a member with no remark on a lower product may be only metastable too. Members can also differ in their cell, as each one's coverage shows, and unlike surfaces in their slab's thickness and in how fully they're ended."], "members": [{"member": "TaCl5", "note": "1.0 per nm²; no bond to the surface; its class is unchecked against measurements", "r²SCAN+rVV10": -0.34, "rev-vdW-DF2": -0.32, "RPBE-D3": -0.39, "HSE06-D3": -0.55, "ωB97M-V": -0.44}, {"member": "Ta(NMe2)5", "note": "1.0 per nm²; no bond to the surface; without the slab its periodic images attract it by 0.07 eV in r²SCAN+rVV10; its class is unchecked against measurements", "r²SCAN+rVV10": -0.66, "rev-vdW-DF2": -0.64, "RPBE-D3": -0.71, "HSE06-D3": -0.87, "ωB97M-V": -0.85}, {"member": "Ta(NtBu)(NEt2)3", "note": "0.6 per nm²; no bond to the surface; its class is unchecked against measurements. ", "r²SCAN+rVV10": -0.78, "rev-vdW-DF2": -0.75, "RPBE-D3": -0.82, "HSE06-D3": -1.03, "ωB97M-V": -1.0}], "agreement": {"margin": 0.05, "all methods": {"on_each_member's_sign": {"agree": 3, "disagree": 0}, "on_each_pair's_order": {"agree": 3, "disagree": 0}}, "rev-vdW-DF2 against r²SCAN+rVV10": {"on_each_member's_sign": {"agree": 3, "disagree": 0}, "on_each_pair's_order": {"agree": 3, "disagree": 0}, "mean_difference": 0.0233, "mean_absolute_difference_as_percent_of_the_mean_size": 3.9, "mean_absolute_difference_in_changes_between_members_as_percent_of_their_mean_size": 2.3}, "RPBE-D3 against r²SCAN+rVV10": {"on_each_member's_sign": {"agree": 3, "disagree": 0}, "on_each_pair's_order": {"agree": 3, "disagree": 0}, "mean_difference": -0.0467, "mean_absolute_difference_as_percent_of_the_mean_size": 7.9, "mean_absolute_difference_in_changes_between_members_as_percent_of_their_mean_size": 2.3}, "HSE06-D3 against r²SCAN+rVV10": {"on_each_member's_sign": {"agree": 3, "disagree": 0}, "on_each_pair's_order": {"agree": 3, "disagree": 0}, "mean_difference": -0.223, "mean_absolute_difference_as_percent_of_the_mean_size": 37.6, "mean_absolute_difference_in_changes_between_members_as_percent_of_their_mean_size": 9.1}, "ωB97M-V against r²SCAN+rVV10": {"on_each_member's_sign": {"agree": 3, "disagree": 0}, "on_each_pair's_order": {"agree": 3, "disagree": 0}, "mean_difference": -0.17, "mean_absolute_difference_as_percent_of_the_mean_size": 28.7, "mean_absolute_difference_in_changes_between_members_as_percent_of_their_mean_size": 27.3}}}]}